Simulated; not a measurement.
{"subject": "Diffusion of As along the Σ11 (113)[1-10] symmetric tilt boundary of Rh (fcc)", "series": ["Solutes and the host's own atoms diffusing along the Σ11 (113)[1-10] symmetric tilt boundary of Rh (fcc), in which the moving element changes", "Diffusion of As along grain boundaries of Rh (fcc), in which the boundary changes", "Diffusion of As along the Σ11 (113)[1-10] symmetric tilt boundary of metals, in which the host changes"], "method": "Plane-wave PAW r²SCAN, at a cutoff of 450 eV, with no spin–orbit coupling, zero-point energy, tunnelling or entropy. The periodic cell has 168 sites and one defect, 8.9 Å from its images. Its size is fixed, as are the atoms at its second boundary, 13.9 Å away. The perfect crystal's cell has 108 sites, and meshes that are about as dense. A learned potential proposed the defect's forms and the hops between them, some of several atoms at once, within about 4.5 Å of the boundary. An optimiser of ours then relaxed on r²SCAN's forces the forms that might be lowest, and the forms and saddles of the lowest routes, aiming at 0.03 eV/Å, on 5 k-points and with a Gaussian smearing of 0.25 eV. Those runs had no spin. It passed by those of the host's hops that the potential, corrected by the case's DFT results, put about 0.3 eV or more under their route's top. Hops in which atoms pass from site to site in a ring round the cell were left out. Each relaxed hop was traced from end to end, in steps that move no atom by more than about 1 Å, so a short one may have no points but its ends and its top. No frequencies were calculated. Each energy is a single point on 24 k-points, with a search for lower electronic states, extrapolated from a smearing of 0.15 eV. There the program solves a few k-points and interpolates to the rest, and the search's trials take a coarser mesh. The other methods are such single points on r²SCAN's deciding structures, on 24 k-points, scaled to their own volume of Rh: PBEsol (360 eV, lengths × 0.9943) and RPBE (360 eV, lengths × 1.0142). Lengths, charges and moments are r²SCAN's. A route is a chain of hops that carries As on without end, at least partly along the named direction, and its migration barrier is its highest point over that defect's lowest form. A guest and its vacancy or extra atom travel together, within about half the cell's width, so routes on which they part are left out. Each activation energy counts from the lowest state in its own cell, so where the boundary binds the mover it can have a higher one than the crystal and still carry more. An activation energy adds the cost of forming that defect from the lowest state of As in the same cell, with the host's atoms taken from or given to the perfect crystal.", "known_errors": "In random cases without a gap, a second search, twice as hard and on another potential, changed the easiest direction's value by 0.03 eV on average (2% of the mean value), and by over 0.1 eV in 4 of 32, and the other direction's by 0.02 eV on average (1% of the mean value), and by over 0.1 eV in 3 of 32. In tests, mostly of metals' grain boundaries, a new search in a cell of about twice the area changed the easiest direction's value by 0.15 eV on average (8% of the mean value), and by over 0.1 eV in 7 of 12, and the other direction's by 0.13 eV on average (6% of the mean value), and by over 0.1 eV in 3 of 11. One ordered boundary or interface at 0 K isn't a real one, which is more disordered and has many routes.", "lab_check": "This sort missed its lab check, of activation energies in metals. Differences between guests in one metal were off by 0.41 eV, or 148% of their measured size. Differences between metals' self-diffusion were off by 0.50 eV, or 54% of their measured size. Most guests' measurements are of the triple product, which includes segregation, and were compared with the route's top over the guest in the perfect crystal. The median of three of our higher-energy boundaries stood for a polycrystal. Each was taken in its easiest direction, though a real polycrystal needs the harder ones too.", "clean_boundary": {"method": "r²SCAN", "crystal": "fcc", "sigma": 11, "disorientation_deg": 50.48, "energy_J_m2": 0.515, "excess_volume_A": 0.12, "work_of_separation_J_m2": 4.86, "roomiest_hole_radius_A": 2.05, "roomiest_hole_radius_in_the_bulk_A": 1.9, "repeat_in_coincidence_cells": 1, "found_by": "A search of 3,020 trials on interatomic potentials, ranked by the learned PET-MAD, varied the grains' slide, the boundary's number of atoms and its repeat, at the crystal's composition. r²SCAN relaxed the lowest candidates, and this is the lowest of those that ended soundly, or the simplest that ties with it."}, "in_the_perfect_crystal": [{"defect": "As on a site", "searched": {"PET-MAD": {"starts": 5, "forms": 1}, "r²SCAN": {"forms": 1}}, "forms": [{"form": "A", "As": {"neighbours_A": {"Rh": [2.69, 2.69, 2.69, 2.69, 2.69, 2.69, 2.69, 2.69, 2.69, 2.69, 2.69, 2.69]}, "next_atom_beyond_those_A": 3.8, "Voronoi_volume_A3": 13.8, "from_the_nearest_Rh_site_A": 0.0, "Bader_charge_e": 0.12}, "over_the_lowest_form_eV": {"r²SCAN": 0.0}}], "lowest_form_over_the_lowest_state_of_As_here_eV": {"r²SCAN": 0.0, "PBEsol": 0.0, "RPBE": 0.0}}, {"defect": "As in place of Rh, with one Rh vacancy", "searched": {"PET-MAD": {"starts": 20, "forms": 4, "paths": 8}, "r²SCAN": {"forms": 1, "paths": 2}}, "forms": [{"form": "A", "As": {"neighbours_A": {"Rh": [2.58, 2.58, 2.58, 2.59, 2.7, 2.7, 2.77, 2.77, 2.77, 2.78, 2.84]}, "next_atom_beyond_those_A": 3.66, "Voronoi_volume_A3": 15.0, "from_the_nearest_Rh_site_A": 0.17, "Bader_charge_e": 0.11}, "emptiest_Rh_site_before_it_was_emptied": {"neighbours_A": {"Rh": [2.69, 2.69, 2.69, 2.69, 2.69, 2.69, 2.69, 2.69, 2.69, 2.69, 2.69, 2.69]}, "next_atom_beyond_those_A": 3.8, "Voronoi_volume_A3": 13.7}, "nearest_atom_to_that_site_now_A": 2.52, "As_to_that_A": 2.52, "over_the_lowest_form_eV": {"r²SCAN": 0.0}}], "lowest_form_over_the_lowest_state_of_As_here_eV": {"r²SCAN": 1.42, "PBEsol": 1.65, "RPBE": 1.34}, "main_hops": [{"hop": 1, "between_forms": ["A", "A"], "atoms_that_move_A": [["As", 2.35]], "As_at_the_top": {"neighbours_A": {"Rh": [2.36, 2.36, 2.36, 2.36]}, "next_atom_beyond_those_A": 2.97, "Voronoi_volume_A3": 16.8, "Bader_charge_e": 0.31}, "top_over_its_two_ends_eV": {"r²SCAN": [0.31, 0.31]}, "top_over_the_lowest_form_eV": {"r²SCAN": 0.31}}, {"hop": 2, "between_forms": ["A", "A"], "atoms_that_move_A": [["Rh", 2.62]], "Rh_at_the_top": {"neighbours_A": {"As": [2.32], "Rh": [2.47, 2.49, 2.67, 2.74, 2.74]}, "next_atom_beyond_those_A": 3.2, "Voronoi_volume_A3": 17.4, "Bader_charge_e": 0.01}, "top_over_its_two_ends_eV": {"r²SCAN": [1.32, 1.32]}, "top_over_the_lowest_form_eV": {"r²SCAN": 1.32}}], "lowest_route_in_any_direction": {"hops_in_a_repeat": 4, "repeat_A": 2.69, "highest_hop": 2, "migration_barrier_eV": {"r²SCAN": 1.32, "PBEsol": 1.47, "RPBE": 1.21}}}, {"defect": "As as an interstitial, or on a site beside an interstitial Rh atom", "not_calculated": "The learned potential put this defect's forms, and any routes that it found, over 1 eV above another's."}], "at_the_boundary": [{"defect": "As on a site", "searched": {"PET-MAD": {"starts": 20, "forms": 4}, "r²SCAN": {"forms": 1}}, "forms": [{"form": "A", "As": {"height_A": 1.31, "neighbours_A": {"Rh": [2.46, 2.61, 2.61, 2.62, 2.63, 2.63, 2.69, 2.7, 2.8, 2.81, 2.82]}, "next_atom_beyond_those_A": 3.69, "Voronoi_volume_A3": 14.0, "from_the_nearest_Rh_site_A": 0.05, "Bader_charge_e": 0.14}, "over_the_lowest_form_eV": {"r²SCAN": 0.0}}], "lowest_form_over_the_lowest_state_of_As_here_eV": {"r²SCAN": 0.0, "PBEsol": 0.0, "RPBE": 0.0}}, {"defect": "As in place of Rh, with one Rh vacancy", "searched": {"PET-MAD": {"starts": 103, "forms": 76, "paths": 210}, "r²SCAN": {"forms": 10, "paths": 8}}, "forms": [{"form": "A", "As": {"height_A": 0.91, "neighbours_A": {"Rh": [2.37, 2.44, 2.45, 2.45, 2.56, 2.79, 2.79]}, "next_atom_beyond_those_A": 3.23, "Voronoi_volume_A3": 16.3, "from_the_nearest_Rh_site_A": 1.4, "Bader_charge_e": 0.22}, "emptiest_Rh_site_before_it_was_emptied": {"height_A": 1.27, "neighbours_A": {"Rh": [2.53, 2.65, 2.65, 2.65, 2.65, 2.66, 2.69, 2.69, 2.74, 2.74, 2.74]}, "next_atom_beyond_those_A": 3.69, "Voronoi_volume_A3": 14.1}, "nearest_atom_to_that_site_now_A": 1.4, "As_to_that_A": 1.4, "over_the_lowest_form_eV": {"r²SCAN": 0.0}}, {"form": "B", "As": {"height_A": 1.34, "neighbours_A": {"Rh": [2.45, 2.54, 2.54, 2.61, 2.63, 2.63, 2.75, 2.77, 2.81, 2.86]}, "next_atom_beyond_those_A": 3.63, "Voronoi_volume_A3": 15.0, "from_the_nearest_Rh_site_A": 0.1, "Bader_charge_e": 0.14}, "emptiest_Rh_site_before_it_was_emptied": {"height_A": 1.27, "neighbours_A": {"Rh": [2.53, 2.65, 2.65, 2.65, 2.65, 2.66, 2.69, 2.69, 2.74, 2.74, 2.74]}, "next_atom_beyond_those_A": 3.69, "Voronoi_volume_A3": 14.1}, "nearest_atom_to_that_site_now_A": 2.41, "As_to_that_A": 2.63, "over_the_lowest_form_eV": {"r²SCAN": 0.04}}, {"form": "C", "As": {"height_A": 0.99, "neighbours_A": {"Rh": [2.57, 2.58, 2.59, 2.68, 2.69, 2.74, 2.78, 2.79, 2.86, 2.86]}, "next_atom_beyond_those_A": 3.52, "Voronoi_volume_A3": 16.4, "from_the_nearest_Rh_site_A": 0.28, "Bader_charge_e": 0.13}, "emptiest_Rh_site_before_it_was_emptied": {"height_A": 1.27, "neighbours_A": {"Rh": [2.53, 2.65, 2.65, 2.65, 2.65, 2.66, 2.69, 2.69, 2.74, 2.74, 2.74]}, "next_atom_beyond_those_A": 3.69, "Voronoi_volume_A3": 14.1}, "nearest_atom_to_that_site_now_A": 2.25, "As_to_that_A": 2.25, "over_the_lowest_form_eV": {"r²SCAN": 0.23}}, {"form": "D", "As": {"height_A": 1.3, "neighbours_A": {"Rh": [2.44, 2.58, 2.61, 2.62, 2.63, 2.64, 2.64, 2.72, 2.8, 2.81, 2.82]}, "next_atom_beyond_those_A": 3.7, "Voronoi_volume_A3": 13.8, "from_the_nearest_Rh_site_A": 0.05, "Bader_charge_e": 0.13}, "emptiest_Rh_site_before_it_was_emptied": {"height_A": 1.27, "neighbours_A": {"Rh": [2.53, 2.65, 2.65, 2.65, 2.65, 2.66, 2.69, 2.69, 2.74, 2.74, 2.74]}, "next_atom_beyond_those_A": 3.69, "Voronoi_volume_A3": 14.1}, "nearest_atom_to_that_site_now_A": 2.36, "As_to_that_A": 3.7, "over_the_lowest_form_eV": {"r²SCAN": 0.31}}, {"form": "E", "As": {"height_A": 1.3, "neighbours_A": {"Rh": [2.44, 2.55, 2.55, 2.64, 2.64, 2.69, 2.69, 2.69, 2.89, 2.9]}, "next_atom_beyond_those_A": 3.67, "Voronoi_volume_A3": 15.2, "from_the_nearest_Rh_site_A": 0.12, "Bader_charge_e": 0.14}, "emptiest_Rh_site_before_it_was_emptied": {"height_A": 0.0, "neighbours_A": {"Rh": [2.69, 2.69, 2.72, 2.72, 2.72, 2.72, 2.74, 2.74, 2.74, 2.74, 2.74, 2.74]}, "next_atom_beyond_those_A": 3.84, "Voronoi_volume_A3": 14.5}, "nearest_atom_to_that_site_now_A": 2.65, "As_to_that_A": 2.65, "over_the_lowest_form_eV": {"r²SCAN": 0.39}}, {"form": "F", "As": {"height_A": 0.13, "neighbours_A": {"Rh": [2.46, 2.56, 2.56, 2.69, 2.7, 2.79, 2.79, 2.92, 2.92, 3.01, 3.01]}, "next_atom_beyond_those_A": 3.61, "Voronoi_volume_A3": 15.9, "from_the_nearest_Rh_site_A": 0.3, "Bader_charge_e": 0.11}, "emptiest_Rh_site_before_it_was_emptied": {"height_A": 1.27, "neighbours_A": {"Rh": [2.53, 2.65, 2.65, 2.65, 2.65, 2.66, 2.69, 2.69, 2.74, 2.74, 2.74]}, "next_atom_beyond_those_A": 3.69, "Voronoi_volume_A3": 14.1}, "nearest_atom_to_that_site_now_A": 2.38, "As_to_that_A": 2.43, "over_the_lowest_form_eV": {"r²SCAN": 0.48}}, {"form": "G", "As": {"height_A": 0.16, "neighbours_A": {"Rh": [2.52, 2.57, 2.61, 2.7, 2.7, 2.78, 2.79, 2.84, 2.86, 2.9, 2.98]}, "next_atom_beyond_those_A": 3.58, "Voronoi_volume_A3": 15.8, "from_the_nearest_Rh_site_A": 0.24, "Bader_charge_e": 0.09}, "emptiest_Rh_site_before_it_was_emptied": {"height_A": 2.33, "neighbours_A": {"Rh": [2.65, 2.65, 2.66, 2.69, 2.69, 2.7, 2.7, 2.7, 2.71, 2.71, 2.72, 2.72]}, "next_atom_beyond_those_A": 3.78, "Voronoi_volume_A3": 13.8}, "nearest_atom_to_that_site_now_A": 2.51, "As_to_that_A": 2.51, "over_the_lowest_form_eV": {"r²SCAN": 0.65}}], "lowest_form_over_the_lowest_state_of_As_here_eV": {"r²SCAN": 1.16, "PBEsol": 1.39, "RPBE": 1.09}, "main_hops": [{"hop": 1, "between_forms": ["B", "A"], "atoms_that_move_A": [["As", 1.36]], "As_at_the_top": {"height_A": 1.14, "neighbours_A": {"Rh": [2.41, 2.42, 2.42, 2.46]}, "next_atom_beyond_those_A": 2.71, "Voronoi_volume_A3": 16.2, "Bader_charge_e": 0.21}, "top_over_its_two_ends_eV": {"r²SCAN": [0.13, 0.17]}, "top_over_the_lowest_form_eV": {"r²SCAN": 0.17}}, {"hop": 2, "between_forms": ["E", "F"], "atoms_that_move_A": [["As", 2.34]], "As_at_the_top": {"height_A": 0.79, "neighbours_A": {"Rh": [2.28, 2.33, 2.43, 2.55]}, "next_atom_beyond_those_A": 2.91, "Voronoi_volume_A3": 17.5, "Bader_charge_e": 0.28}, "top_over_its_two_ends_eV": {"r²SCAN": [0.38, 0.29]}, "top_over_the_lowest_form_eV": {"r²SCAN": 0.76}}, {"hop": 3, "between_forms": ["C", "D"], "atoms_that_move_A": [["Rh", 2.62]], "Rh_at_the_top": {"height_A": 1.05, "neighbours_A": {"Rh": [2.47, 2.52, 2.56, 2.58, 2.69, 2.91, 2.93], "As": [2.53]}, "next_atom_beyond_those_A": 3.23, "Voronoi_volume_A3": 16.4, "Bader_charge_e": 0.03}, "top_over_its_two_ends_eV": {"r²SCAN": [1.02, 0.95]}, "top_over_the_lowest_form_eV": {"r²SCAN": 1.26}}, {"hop": 4, "between_forms": ["C", "one that isn't listed"], "atoms_that_move_A": [["Rh", 2.65]], "Rh_at_the_top": {"height_A": 0.42, "neighbours_A": {"As": [2.3], "Rh": [2.46, 2.57, 2.6, 2.69]}, "next_atom_beyond_those_A": 3.09, "Voronoi_volume_A3": 17.9, "Bader_charge_e": 0.01}, "top_over_the_lowest_form_eV": {"r²SCAN": 1.5}}, {"hop": 5, "between_forms": ["one that isn't listed", "G"], "atoms_that_move_A": [["Rh", 2.57]], "Rh_at_the_top": {"height_A": 1.52, "neighbours_A": {"As": [2.34], "Rh": [2.5, 2.55, 2.71, 2.76, 2.78, 2.91]}, "next_atom_beyond_those_A": 3.14, "Voronoi_volume_A3": 17.1, "Bader_charge_e": -0.02}, "top_over_the_lowest_form_eV": {"r²SCAN": 1.5}}, {"hop": 6, "between_forms": ["F", "G"], "atoms_that_move_A": [["Rh", 2.57]], "Rh_at_the_top": {"height_A": 1.39, "neighbours_A": {"As": [2.32], "Rh": [2.48, 2.48, 2.69, 2.74, 2.78]}, "next_atom_beyond_those_A": 3.17, "Voronoi_volume_A3": 17.4, "Bader_charge_e": 0.0}, "top_over_its_two_ends_eV": {"r²SCAN": [1.06, 0.89]}, "top_over_the_lowest_form_eV": {"r²SCAN": 1.54}}], "lowest_route_along_[1-10]": {"hops_in_a_repeat": 6, "repeat_A": {"[1-10]": 2.69, "[33-2]": 0.0}, "highest_hop": 3, "migration_barrier_eV": {"r²SCAN": 1.26, "PBEsol": 1.26, "RPBE": 1.14}}, "lowest_route_along_[33-2]": {"hops_in_a_repeat": 6, "repeat_A": {"[1-10]": 1.34, "[33-2]": 4.46}, "highest_hop": 6, "migration_barrier_eV": {"r²SCAN": 1.54, "PBEsol": 1.68, "RPBE": 1.44}}}, {"defect": "As as an interstitial, or on a site beside an interstitial Rh atom", "searched": {"PET-MAD": {"starts": 124, "forms": 25, "paths": 289}, "r²SCAN": {"forms": 3, "paths": 5, "further_tops_looked_at": 7}}, "forms": [{"form": "A", "As": {"height_A": 0.0, "neighbours_A": {"Rh": [2.27, 2.27, 2.3, 2.3, 2.3, 2.3, 2.61, 2.61]}, "next_atom_beyond_those_A": 3.04, "Voronoi_volume_A3": 10.8, "from_the_nearest_Rh_site_A": 1.96, "Bader_charge_e": 0.34}, "over_the_lowest_form_eV": {"r²SCAN": 0.0}}, {"form": "B", "As": {"height_A": 1.45, "neighbours_A": {"Rh": [2.22, 2.33, 2.33, 2.33, 2.4]}, "next_atom_beyond_those_A": 2.75, "Voronoi_volume_A3": 12.9, "from_the_nearest_Rh_site_A": 0.75, "Bader_charge_e": 0.34}, "Rh_atom_farthest_off_a_site": {"height_A": 0.42, "neighbours_A": {"As": [2.22], "Rh": [2.35, 2.37, 2.39, 2.52, 2.54, 2.57, 2.77]}, "next_atom_beyond_those_A": 3.07, "Voronoi_volume_A3": 12.3, "from_the_nearest_Rh_site_A": 1.51}, "As_to_that_A": 2.22, "host_atoms_well_off_their_sites": 1, "over_the_lowest_form_eV": {"r²SCAN": 1.29}}, {"form": "C", "As": {"height_A": 0.0, "neighbours_A": {"Rh": [2.22, 2.31, 2.31, 2.39, 2.67, 2.67, 2.71, 2.71]}, "next_atom_beyond_those_A": 3.2, "Voronoi_volume_A3": 13.0, "from_the_nearest_Rh_site_A": 0.7, "Bader_charge_e": 0.27}, "Rh_atom_farthest_off_a_site": {"height_A": 0.0, "neighbours_A": {"As": [2.22], "Rh": [2.32, 2.4, 2.4, 2.55, 2.55, 2.57, 2.57]}, "next_atom_beyond_those_A": 3.34, "Voronoi_volume_A3": 12.1, "from_the_nearest_Rh_site_A": 1.52}, "As_to_that_A": 2.22, "host_atoms_well_off_their_sites": 1, "over_the_lowest_form_eV": {"r²SCAN": 1.38}}], "lowest_form_over_the_lowest_state_of_As_here_eV": {"r²SCAN": 1.68, "PBEsol": 1.93, "RPBE": 1.51}, "main_hops": [{"hop": 1, "between_forms": ["B", "C"], "atoms_that_move_A": [["As", 2.16], ["Rh", 1.55], ["Rh", 1.51]], "As_at_the_top": {"height_A": 0.78, "neighbours_A": {"Rh": [2.2, 2.21, 2.34, 2.35, 2.54, 2.55, 2.68]}, "next_atom_beyond_those_A": 2.9, "Voronoi_volume_A3": 12.3, "Bader_charge_e": 0.35}, "top_over_its_two_ends_eV": {"r²SCAN": [0.74, 0.64]}, "top_over_the_lowest_form_eV": {"r²SCAN": 2.02}}, {"hop": 2, "between_forms": ["A", "C"], "atoms_that_move_A": [["As", 2.52], ["Rh", 1.5]], "As_at_the_top": {"height_A": 0.0, "neighbours_A": {"Rh": [2.21, 2.21, 2.21, 2.23, 2.23]}, "next_atom_beyond_those_A": 3.08, "Voronoi_volume_A3": 12.5, "Bader_charge_e": 0.5}, "top_over_its_two_ends_eV": {"r²SCAN": [2.08, 0.7]}, "top_over_the_lowest_form_eV": {"r²SCAN": 2.08}}, {"hop": 3, "between_forms": ["A", "C"], "atoms_that_move_A": [["As", 2.17], ["Rh", 1.62]], "As_at_the_top": {"height_A": 0.01, "neighbours_A": {"Rh": [2.19, 2.2]}, "next_atom_beyond_those_A": 2.46, "Voronoi_volume_A3": 13.1, "Bader_charge_e": 0.31}, "top_over_its_two_ends_eV": {"r²SCAN": [2.12, 0.74]}, "top_over_the_lowest_form_eV": {"r²SCAN": 2.12}}], "lowest_route_along_[1-10]": {"hops_in_a_repeat": 4, "repeat_A": {"[1-10]": 2.69, "[33-2]": 0.0}, "highest_hop": 1, "migration_barrier_eV": {"r²SCAN": 2.02, "PBEsol": 2.16, "RPBE": 1.87}}, "lowest_route_along_[33-2]": {"hops_in_a_repeat": 2, "repeat_A": {"[1-10]": 1.34, "[33-2]": 4.46}, "highest_hop": 3, "migration_barrier_eV": {"r²SCAN": 2.12, "PBEsol": 2.21, "RPBE": 1.94}}}], "result": {"in the perfect crystal": {"carried_in_r²SCAN_by": "As in place of Rh, with one Rh vacancy", "activation_energy_eV": {"r²SCAN": 2.74, "PBEsol": 3.12, "RPBE": 2.55}}, "along [1-10]": {"carried_in_r²SCAN_by": "As in place of Rh, with one Rh vacancy", "activation_energy_eV": {"r²SCAN": 2.41, "PBEsol": 2.66, "RPBE": 2.23}}, "along [33-2]": {"carried_in_r²SCAN_by": "As in place of Rh, with one Rh vacancy", "activation_energy_eV": {"r²SCAN": 2.7, "PBEsol": 3.08, "RPBE": 2.52}}, "segregation_energy_eV_negative_if_bound": {"r²SCAN": -0.48, "PBEsol": -0.5, "RPBE": -0.45}, "easiest_top_over_the_lowest_state_in_the_perfect_crystal_eV": {"r²SCAN": 1.93, "PBEsol": 2.16, "RPBE": 1.78}, "easiest_direction_less_the_perfect_crystal_eV": {"r²SCAN": -0.32, "PBEsol": -0.46, "RPBE": -0.32}, "agreement": "The methods agree on the sign. In r²SCAN, PBEsol and RPBE the activation energy is lower along the boundary. They span 0.14 eV, or 30% of the largest.", "with_the_segregation_energy_counted": {"about": "That difference plus the segregation energy is the change in the activation energy of the flux of As, while it's dilute and in equilibrium with the perfect crystal. A strongly bound one soon fills its sites, and then gains less.", "easiest_direction_less_the_perfect_crystal_eV": {"r²SCAN": -0.81, "PBEsol": -0.96, "RPBE": -0.77}, "agreement": "The methods agree on the sign. In r²SCAN, PBEsol and RPBE that flux has a lower activation energy along the boundary. They span 0.19 eV, or 20% of the largest."}, "log10_rates": {"about": "The common logarithm of (kT/h) exp(−E/kT), per second, with that activation energy as E. The prefactor is assumed, and entropies and correlation are left out, so it may be off by a few powers of ten.", "at_100_C": {"easiest direction": {"r²SCAN": -19.7, "PBEsol": -23.0, "RPBE": -17.2, "spread": 5.8}, "perfect crystal": {"r²SCAN": -24.1, "PBEsol": -29.2, "RPBE": -21.5, "spread": 7.7}}, "at_400_C": {"easiest direction": {"r²SCAN": -4.9, "PBEsol": -6.8, "RPBE": -3.5, "spread": 3.3}, "perfect crystal": {"r²SCAN": -7.4, "PBEsol": -10.2, "RPBE": -5.9, "spread": 4.3}}}}, "structures": {"of": "As in place of Rh, with one Rh vacancy, at the boundary, relaxed in r²SCAN", "cell_A": [[9.4061, 4.4566, 0.0], [0.0, 8.9132, 0.0], [0.0, 0.0, 27.7499]], "boundary_at_z_A": 13.87, "symbols": "Rh Rh Rh Rh Rh Rh Rh Rh Rh Rh Rh Rh Rh Rh Rh Rh Rh Rh Rh Rh Rh Rh Rh Rh Rh Rh Rh Rh Rh Rh Rh Rh Rh Rh Rh Rh Rh Rh Rh Rh Rh Rh Rh Rh Rh Rh Rh Rh Rh Rh Rh Rh Rh Rh Rh Rh Rh Rh Rh Rh Rh Rh Rh Rh Rh Rh Rh Rh Rh Rh Rh Rh Rh Rh Rh Rh Rh Rh Rh Rh Rh Rh Rh Rh Rh Rh Rh Rh Rh Rh Rh Rh Rh Rh Rh Rh Rh Rh Rh Rh Rh Rh Rh Rh Rh Rh Rh Rh Rh Rh Rh Rh Rh Rh Rh Rh Rh Rh Rh Rh Rh Rh Rh Rh Rh Rh Rh Rh Rh Rh Rh Rh Rh Rh Rh Rh Rh Rh Rh Rh Rh Rh Rh Rh Rh Rh Rh Rh Rh Rh Rh Rh Rh Rh Rh Rh Rh Rh Rh Rh Rh Rh Rh Rh Rh Rh As", "lowest_form_A": [[1.34, 3.24, 0.0], [2.69, 1.21, 1.27], [2.69, 1.21, 26.48], [2.69, 7.7, 0.0], [4.03, 5.67, 1.27], [4.03, 5.67, 26.48], [4.03, 12.15, 0.0], [5.38, 10.12, 1.27], [5.38, 10.12, 26.48], [5.38, 7.7, 0.0], [6.72, 5.67, 1.27], [6.72, 5.67, 26.48], [6.72, 12.15, 0.0], [8.06, 10.12, 1.27], [8.06, 10.12, 26.48], [8.06, 7.7, 0.0], [9.41, 5.67, 1.27], [9.41, 5.67, 26.48], [9.41, 12.15, 0.0], [10.75, 10.12, 1.27], [10.75, 10.12, 26.48], [2.69, 3.65, 2.33], [1.34, 1.63, 3.51], [1.34, 4.06, 4.65], [2.68, 2.03, 5.8], [1.35, 0.01, 6.95], [1.35, 2.45, 8.11], [2.69, 0.44, 9.25], [2.69, 2.86, 10.47], [1.34, 0.84, 11.56], [2.68, 1.16, 13.86], [1.31, 3.24, 14.99], [1.34, 0.81, 16.17], [2.69, 2.83, 17.33], [2.68, 0.4, 18.5], [1.35, 2.43, 19.63], [1.34, -0.0, 20.8], [2.68, 2.02, 21.95], [1.34, 4.05, 23.1], [1.34, 1.62, 24.24], [2.69, 3.65, 25.42], [4.03, 8.11, 2.33], [2.69, 6.09, 3.51], [2.69, 8.51, 4.65], [4.03, 6.49, 5.8], [2.69, 4.47, 6.95], [2.69, 6.9, 8.09], [4.04, 4.88, 9.26], [4.03, 7.32, 10.38], [2.69, 5.31, 11.53], [2.69, 7.73, 12.61], [4.04, 5.7, 13.86], [2.68, 7.68, 15.14], [2.69, 5.24, 16.18], [4.03, 7.27, 17.37], [4.03, 4.85, 18.5], [2.69, 6.88, 19.66], [2.69, 4.45, 20.8], [4.03, 6.48, 21.95], [2.69, 8.51, 23.1], [2.69, 6.08, 24.24], [4.03, 8.1, 25.42], [5.37, 12.57, 2.33], [4.03, 10.55, 3.51], [4.03, 12.97, 4.65], [5.37, 10.95, 5.8], [4.03, 8.93, 6.95], [4.03, 11.36, 8.11], [5.37, 9.34, 9.24], [5.36, 11.76, 10.4], [4.03, 9.75, 11.56], [5.39, 10.12, 13.86], [4.06, 12.16, 14.99], [4.03, 9.72, 16.17], [5.37, 11.73, 17.36], [5.37, 9.31, 18.51], [4.03, 11.34, 19.63], [4.03, 8.91, 20.8], [5.37, 10.93, 21.94], [4.03, 12.96, 23.1], [4.03, 10.54, 24.24], [5.37, 12.56, 25.42], [6.72, 8.11, 2.33], [5.38, 6.09, 3.51], [5.37, 8.51, 4.65], [6.72, 6.49, 5.81], [5.37, 4.47, 6.95], [5.38, 6.9, 8.09], [6.72, 4.86, 9.24], [6.72, 7.3, 10.37], [5.38, 5.26, 11.55], [5.38, 7.71, 12.61], [6.71, 5.65, 13.86], [5.37, 7.69, 15.14], [5.37, 5.25, 16.18], [6.72, 7.27, 17.37], [6.72, 4.85, 18.51], [5.37, 6.88, 19.66], [5.37, 4.45, 20.8], [6.72, 6.48, 21.95], [5.37, 8.5, 23.1], [5.37, 6.08, 24.24], [6.72, 8.1, 25.42], [8.06, 12.56, 2.33], [6.72, 10.55, 3.52], [6.72, 12.97, 4.65], [8.05, 10.95, 5.81], [6.71, 8.92, 6.94], [6.72, 11.35, 8.09], [8.06, 9.32, 9.24], [8.06, 11.76, 10.37], [6.71, 9.74, 11.55], [6.69, 12.16, 12.6], [8.06, 10.11, 13.86], [6.72, 12.14, 15.13], [6.71, 9.71, 16.19], [8.06, 11.73, 17.37], [8.06, 9.31, 18.51], [6.72, 11.34, 19.66], [6.72, 8.9, 20.8], [8.06, 10.93, 21.95], [6.72, 12.96, 23.1], [6.72, 10.54, 24.24], [8.06, 12.56, 25.42], [9.4, 8.11, 2.33], [8.06, 6.09, 3.52], [8.06, 8.52, 4.65], [9.41, 6.49, 5.8], [8.06, 4.46, 6.94], [8.06, 6.9, 8.09], [9.41, 4.88, 9.24], [9.42, 7.31, 10.39], [8.07, 5.29, 11.55], [8.09, 7.71, 12.6], [9.38, 5.66, 13.86], [8.05, 7.69, 15.13], [8.06, 5.25, 16.19], [9.4, 7.28, 17.36], [9.41, 4.85, 18.5], [8.06, 6.88, 19.66], [8.06, 4.45, 20.8], [9.41, 6.48, 21.94], [8.06, 8.5, 23.1], [8.06, 6.08, 24.24], [9.4, 8.1, 25.42], [10.75, 12.56, 2.33], [9.4, 10.54, 3.51], [9.41, 12.97, 4.65], [10.75, 10.95, 5.8], [9.41, 8.92, 6.95], [9.4, 11.36, 8.09], [10.74, 9.34, 9.26], [10.74, 11.77, 10.37], [9.39, 9.72, 11.55], [9.4, 12.17, 12.61], [10.73, 10.15, 13.86], [9.4, 12.15, 15.14], [9.41, 9.7, 16.18], [10.75, 11.73, 17.37], [10.75, 9.31, 18.5], [9.4, 11.34, 19.66], [9.41, 8.91, 20.8], [10.75, 10.93, 21.95], [9.4, 12.96, 23.1], [9.4, 10.54, 24.24], [10.75, 12.56, 25.42], [2.69, 3.42, 12.97]], "top_of_the_easiest_route_A": [[1.34, 3.24, 0.0], [2.69, 1.21, 1.27], [2.69, 1.21, 26.48], [2.69, 7.7, 0.0], [4.03, 5.67, 1.27], [4.03, 5.67, 26.48], [4.03, 12.15, 0.0], [5.38, 10.12, 1.27], [5.38, 10.12, 26.48], [5.38, 7.7, 0.0], [6.72, 5.67, 1.27], [6.72, 5.67, 26.48], [6.72, 12.15, 0.0], [8.06, 10.12, 1.27], [8.06, 10.12, 26.48], [8.06, 7.7, 0.0], [9.41, 5.67, 1.27], [9.41, 5.67, 26.48], [9.41, 12.15, 0.0], [10.75, 10.12, 1.27], [10.75, 10.12, 26.48], [2.69, 3.64, 2.33], [1.35, 1.62, 3.51], [1.35, 4.04, 4.65], [2.69, 2.01, 5.8], [1.35, -0.02, 6.95], [1.36, 2.41, 8.1], [2.7, 0.38, 9.24], [2.7, 2.8, 10.4], [1.36, 0.78, 11.56], [2.72, 1.06, 13.82], [1.35, 0.9, 16.17], [2.66, 2.89, 17.41], [2.67, 0.46, 18.52], [1.32, 2.47, 19.66], [1.33, 0.03, 20.81], [2.68, 2.04, 21.96], [1.33, 4.07, 23.1], [1.34, 1.64, 24.24], [2.68, 3.66, 25.42], [4.03, 8.1, 2.33], [2.69, 6.07, 3.51], [2.69, 8.49, 4.65], [4.04, 6.46, 5.8], [2.7, 4.43, 6.95], [2.7, 6.86, 8.09], [4.04, 4.83, 9.24], [4.04, 7.25, 10.37], [2.69, 5.2, 11.56], [2.71, 7.62, 12.61], [4.04, 5.62, 13.89], [2.66, 7.73, 15.15], [2.66, 5.38, 16.31], [4.01, 7.34, 17.38], [4.03, 4.9, 18.52], [2.67, 6.92, 19.67], [2.68, 4.48, 20.81], [4.02, 6.5, 21.96], [2.68, 8.52, 23.1], [2.68, 6.1, 24.24], [4.03, 8.11, 25.42], [5.38, 12.56, 2.33], [4.04, 10.53, 3.51], [4.04, 12.95, 4.65], [5.38, 10.92, 5.8], [4.04, 8.89, 6.94], [4.04, 11.32, 8.09], [5.39, 9.28, 9.24], [5.39, 11.71, 10.36], [4.05, 9.68, 11.53], [4.07, 12.09, 12.64], [5.39, 10.13, 13.87], [3.01, 12.28, 14.92], [4.0, 9.84, 16.15], [5.33, 11.78, 17.35], [5.35, 9.35, 18.51], [4.02, 11.38, 19.66], [4.02, 8.94, 20.81], [5.36, 10.96, 21.95], [4.03, 12.98, 23.1], [4.03, 10.55, 24.24], [5.37, 12.57, 25.42], [6.72, 8.1, 2.33], [5.38, 6.08, 3.51], [5.38, 8.49, 4.65], [6.73, 6.46, 5.8], [5.39, 4.43, 6.95], [5.39, 6.86, 8.09], [6.74, 4.82, 9.25], [6.74, 7.26, 10.38], [5.39, 5.23, 11.56], [5.39, 7.67, 12.61], [6.72, 5.66, 13.89], [5.35, 7.73, 15.14], [5.34, 5.27, 16.19], [6.7, 7.31, 17.38], [6.71, 4.88, 18.51], [5.36, 6.92, 19.66], [5.37, 4.48, 20.81], [6.71, 6.51, 21.95], [5.37, 8.52, 23.1], [5.37, 6.1, 24.24], [6.71, 8.11, 25.42], [8.06, 12.56, 2.33], [6.72, 10.53, 3.51], [6.73, 12.95, 4.65], [8.07, 10.92, 5.8], [6.73, 8.89, 6.94], [6.74, 11.32, 8.08], [8.07, 9.29, 9.24], [8.08, 11.72, 10.38], [6.74, 9.7, 11.55], [6.74, 12.13, 12.62], [8.07, 10.1, 13.89], [6.67, 12.18, 15.14], [6.68, 9.76, 16.2], [8.04, 11.77, 17.37], [8.03, 9.34, 18.51], [6.7, 11.38, 19.66], [6.7, 8.94, 20.81], [8.04, 10.96, 21.95], [6.71, 12.98, 23.1], [6.71, 10.55, 24.24], [8.06, 12.57, 25.42], [9.41, 8.1, 2.33], [8.07, 6.08, 3.51], [8.07, 8.49, 4.65], [9.42, 6.46, 5.8], [8.07, 4.43, 6.94], [8.08, 6.86, 8.09], [9.42, 4.84, 9.24], [9.43, 7.26, 10.38], [8.09, 5.24, 11.56], [8.09, 7.68, 12.62], [9.4, 5.71, 13.88], [8.05, 7.73, 15.17], [8.07, 5.3, 16.2], [9.41, 7.33, 17.36], [9.39, 4.91, 18.51], [8.05, 6.92, 19.66], [8.05, 4.49, 20.81], [9.4, 6.51, 21.96], [8.05, 8.53, 23.1], [8.06, 6.1, 24.24], [9.4, 8.11, 25.42], [10.75, 12.56, 2.33], [9.41, 10.53, 3.51], [9.41, 12.95, 4.65], [10.76, 10.92, 5.8], [9.42, 8.89, 6.95], [9.42, 11.32, 8.09], [10.76, 9.3, 9.25], [10.76, 11.71, 10.38], [9.42, 9.69, 11.56], [9.43, 12.12, 12.63], [10.77, 10.03, 13.91], [9.39, 12.2, 15.14], [9.4, 9.73, 16.2], [10.72, 11.81, 17.39], [10.71, 9.37, 18.52], [9.38, 11.38, 19.67], [9.39, 8.94, 20.81], [10.74, 10.96, 21.96], [9.4, 12.98, 23.1], [9.4, 10.55, 24.24], [10.74, 12.57, 25.42], [1.37, 3.19, 13.0]]}, "run_times": ["search for forms and paths on the learned potential PET-MAD, 18 runs (107 to 169 atoms): 2 to 1,345 s each on 8 vCPUs (AMD EPYC, Intel Xeon).", "search for forms and paths on the learned potential PET-MAD, 2 runs (167 to 169 atoms): 856 to 2,656 s each on 16 vCPUs (AMD EPYC).", "force constants on the learned potential PET-MAD, from which DFT's optimiser starts, 15 runs (167 to 169 atoms): 49 to 183 s each on 8 vCPUs (AMD EPYC, Intel Xeon).", "r²SCAN relaxations of forms, paths and saddles in the DFT code, 18 runs (167 to 169 atoms): 13 to 83 s each on one H100.", "r²SCAN single point, with a search for lower electronic states, in the DFT code, 24 runs (107 to 169 atoms): 35 to 92 s each on one H100.", "PBEsol stresses of the perfect crystal, for its lattice, in the DFT code (1 atoms): 6 s on 16 vCPUs (AMD EPYC).", "PBEsol single point, with a search for lower electronic states, in the DFT code, 11 runs (167 to 169 atoms): 31 to 42 s each on one H100.", "RPBE stresses of the perfect crystal, for its lattice, in the DFT code (1 atoms): 5 s on 16 vCPUs (AMD EPYC).", "RPBE single point, with a search for lower electronic states, in the DFT code, 10 runs (167 to 169 atoms): 33 to 54 s each on one H100.", "r²SCAN single point, with a search for lower electronic states, in the DFT code, 2 runs (108 to 168 atoms): 39 to 84 s each on one H200.", "RPBE single point, with a search for lower electronic states, in the DFT code (168 atoms): 39 s on one H200.", "r²SCAN relaxations of forms, paths and saddles in the DFT code, 4 runs (107 to 108 atoms): 367 to 734 s each on 8 vCPUs (AMD EPYC 9755).", "PBEsol single point, with a search for lower electronic states, in the DFT code, 4 runs (107 to 108 atoms): 139 to 468 s each on 8 vCPUs (AMD EPYC, AMD EPYC 9755).", "RPBE single point, with a search for lower electronic states, in the DFT code, 4 runs (107 to 108 atoms): 259 to 501 s each on 8 vCPUs (AMD EPYC, AMD EPYC 9755)."]}